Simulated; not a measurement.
{"series": "Selective deposition: each precursor on a layer of tBuCOOH [pivalic acid] on bare Ru(0001)", "what_changes": "the precursor", "about": "These values are gathered from the members' own records, and the series may have further members that aren't given here. A pair of members is compared in the methods that have both. The methods disagree on it if two put it in opposite orders, each by more than any stated margin, and it's otherwise too close to tell if one is within that margin. Signs are counted likewise. A percentage is null where the mean size is within the margin. Agreement between methods doesn't show that they're right.", "quantities": [{"quantity": "the whole precursor's adsorption energy on the full layer, in eV", "methods_and_checks": ["Plane-wave PAW DFT on slabs in the DFT code. Learned potentials proposed the structures, r²SCAN+rVV10 converged them, and any other method is a single point on those. Energies have no zero-point terms. Each member has the fastest of its searched reactions, by transition-state theory at 250 °C and 10 Pa, so the sort can change along the series. A product can fall back until its by-product leaves, or until a further step uses it up, which is assumed to take a second. An H atom that splits off an arriving molecule on a metal is assumed not to return. The layer is one packing in a small periodic cell, on an ideal slab, and a missing molecule repeats in every cell. A real layer has a range of gaps, and boundaries and dirt, and can spread aside to make room. A co-reactant can also change it, as by hydrolysing a silane's remaining ligands. So these numbers don't say whether a real film grows. No barrier in a layer has been checked against a measurement. Forty cases on layers were searched again, from another seed and with twice the effort. In r²SCAN+rVV10, 76 bound states moved by 0.06 eV on average (5% of the binding), and three were lower by 0.2 to 0.9 eV. 126 reactions' tops moved by 0.15 eV (13% of their mean distance from the gas's level): 12 were lower by 0.2 to 1.3 eV, and 14 higher by 0.2 to 1.0. So the fastest rate at 250 °C moved over a hundredfold on 17 of 75 faces. Both searches share their potentials and their rules for sites, and can miss the same path. These are calculated steps on ideal slabs, and no forecast of whether or where a film grows, even where the methods agree. A rule that we built on such steps called 22 of 50 published cases of selective deposition rightly (44%), where always saying “no selectivity” gets 25."], "members": [{"member": "Hf(NMe₂)₄ [tetrakis(dimethylamido)hafnium]", "r²SCAN+rVV10": -0.68, "rev-vdW-DF2": -0.57, "optB88-vdW": -0.87}, {"member": "HfCl₄ [hafnium tetrachloride]", "r²SCAN+rVV10": -0.58, "rev-vdW-DF2": -0.44, "optB88-vdW": -0.68}, {"member": "HfCp(NMe₂)₃ [(cyclopentadienyl)tris(dimethylamido)hafnium]", "r²SCAN+rVV10": -0.64, "rev-vdW-DF2": -0.55, "optB88-vdW": -0.83}, {"member": "Ru(EtCp)₂ [bis(ethylcyclopentadienyl)ruthenium]", "r²SCAN+rVV10": -0.67, "rev-vdW-DF2": -0.58, "optB88-vdW": -0.85}, {"member": "Ru(tmm)(CO)₃ [tricarbonyl(trimethylenemethane)ruthenium]", "r²SCAN+rVV10": -0.62, "rev-vdW-DF2": -0.5, "optB88-vdW": -0.77}, {"member": "RuO₄ [ruthenium tetroxide]", "r²SCAN+rVV10": -4.79, "rev-vdW-DF2": -4.02, "optB88-vdW": -4.17}], "agreement": {"margin": 0.1, "all methods": {"on_each_member's_sign": {"agree": 6, "disagree": 0}, "on_each_pair's_order": {"agree": 5, "disagree": 0, "too_close_to_tell": 10}}, "rev-vdW-DF2 against r²SCAN+rVV10": {"on_each_member's_sign": {"agree": 6, "disagree": 0}, "on_each_pair's_order": {"agree": 5, "disagree": 0, "too_close_to_tell": 10}, "mean_difference": 0.22, "mean_absolute_difference_as_percent_of_the_mean_size": 16.5, "mean_absolute_difference_in_changes_between_members_as_percent_of_their_mean_size": 16.7}, "optB88-vdW against r²SCAN+rVV10": {"on_each_member's_sign": {"agree": 6, "disagree": 0}, "on_each_pair's_order": {"agree": 5, "disagree": 0, "too_close_to_tell": 10}, "mean_difference": -0.0317, "mean_absolute_difference_as_percent_of_the_mean_size": 17.9, "mean_absolute_difference_in_changes_between_members_as_percent_of_their_mean_size": 20.5}}}, {"quantity": "the energy of the fastest reaction's top on the full layer, from the reactants, in eV"}, {"quantity": "the whole precursor's adsorption energy on the layer with one molecule missing, in eV", "methods_and_checks": ["Plane-wave PAW DFT on slabs in the DFT code. Learned potentials proposed the structures, r²SCAN+rVV10 converged them, and any other method is a single point on those. Energies have no zero-point terms. Each member has the fastest of its searched reactions, by transition-state theory at 250 °C and 10 Pa, so the sort can change along the series. A product can fall back until its by-product leaves, or until a further step uses it up, which is assumed to take a second. An H atom that splits off an arriving molecule on a metal is assumed not to return. The layer is one packing in a small periodic cell, on an ideal slab, and a missing molecule repeats in every cell. A real layer has a range of gaps, and boundaries and dirt, and can spread aside to make room. A co-reactant can also change it, as by hydrolysing a silane's remaining ligands. So these numbers don't say whether a real film grows. No barrier in a layer has been checked against a measurement. Forty cases on layers were searched again, from another seed and with twice the effort. In r²SCAN+rVV10, 76 bound states moved by 0.06 eV on average (5% of the binding), and three were lower by 0.2 to 0.9 eV. 126 reactions' tops moved by 0.15 eV (13% of their mean distance from the gas's level): 12 were lower by 0.2 to 1.3 eV, and 14 higher by 0.2 to 1.0. So the fastest rate at 250 °C moved over a hundredfold on 17 of 75 faces. Both searches share their potentials and their rules for sites, and can miss the same path. These are calculated steps on ideal slabs, and no forecast of whether or where a film grows, even where the methods agree. A rule that we built on such steps called 22 of 50 published cases of selective deposition rightly (44%), where always saying “no selectivity” gets 25."], "members": [{"member": "Hf(NMe₂)₄ [tetrakis(dimethylamido)hafnium]", "r²SCAN+rVV10": -1.19, "rev-vdW-DF2": -0.84, "optB88-vdW": -1.27}, {"member": "HfCl₄ [hafnium tetrachloride]", "r²SCAN+rVV10": -0.55, "rev-vdW-DF2": -0.45, "optB88-vdW": -0.68}, {"member": "HfCp(NMe₂)₃ [(cyclopentadienyl)tris(dimethylamido)hafnium]", "r²SCAN+rVV10": -0.75, "rev-vdW-DF2": -0.62, "optB88-vdW": -0.95}, {"member": "Ru(EtCp)₂ [bis(ethylcyclopentadienyl)ruthenium]", "r²SCAN+rVV10": -0.65, "rev-vdW-DF2": -0.51, "optB88-vdW": -0.81}, {"member": "Ru(tmm)(CO)₃ [tricarbonyl(trimethylenemethane)ruthenium]", "note": "It binds more strongly beyond a barrier to its entry.", "r²SCAN+rVV10": -0.56, "rev-vdW-DF2": -0.43, "optB88-vdW": -0.7}, {"member": "RuO₄ [ruthenium tetroxide]", "r²SCAN+rVV10": -4.77, "rev-vdW-DF2": -4.02, "optB88-vdW": -4.13}], "agreement": {"margin": 0.1, "all methods": {"on_each_member's_sign": {"agree": 6, "disagree": 0}, "on_each_pair's_order": {"agree": 11, "disagree": 0, "too_close_to_tell": 4}}, "rev-vdW-DF2 against r²SCAN+rVV10": {"on_each_member's_sign": {"agree": 6, "disagree": 0}, "on_each_pair's_order": {"agree": 11, "disagree": 0, "too_close_to_tell": 4}, "mean_difference": 0.267, "mean_absolute_difference_as_percent_of_the_mean_size": 18.9, "mean_absolute_difference_in_changes_between_members_as_percent_of_their_mean_size": 17.0}, "optB88-vdW against r²SCAN+rVV10": {"on_each_member's_sign": {"agree": 6, "disagree": 0}, "on_each_pair's_order": {"agree": 11, "disagree": 0, "too_close_to_tell": 4}, "mean_difference": -0.0117, "mean_absolute_difference_as_percent_of_the_mean_size": 15.9, "mean_absolute_difference_in_changes_between_members_as_percent_of_their_mean_size": 19.3}}}, {"quantity": "the energy of the fastest reaction's top on the layer with one molecule missing, from the reactants, in eV"}]}